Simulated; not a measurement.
{"subject": "a clean grain boundary", "material": "Ge (diamond)", "boundary": "Σ43 (335)[1-10] symmetric tilt boundary", "method": "Plane-wave PAW DFT in our DFT code, at 0 K, without vibrations or spin–orbit coupling. The cell is a periodic bicrystal of 144 atoms, with two equivalent boundaries about 16 Å apart. r²SCAN relaxed its atoms (to 0.01 eV/Å, from a shaken start in place of the program's test for saddles) and its third vector, with the other two held at r²SCAN's bulk lattice. The boundary's energy is the bicrystal's excess over the perfect crystal, on the same k-points in the plane. The work of separation is the energy to part one boundary into two faces in the same repeat, so it has no plastic work and no larger reconstruction. The faces are as the cut leaves them, and may keep part of the boundary. r²SCAN relaxed the faces on a coarser mesh, and their energy is on the bicrystal's. The values in HSE06 and PBEsol are single points on r²SCAN's structures, scaled evenly to each method's own bulk volume. The bicrystal's mesh has 5 k-points (3 in HSE06), a Gaussian smearing of 0.01 eV is extrapolated to none, and the smooth cutoff's middle is 450 eV in r²SCAN, 300 eV in HSE06 and 450 eV in PBEsol. The search for lower electronic states was on for these energies.", "search": "Potentials only proposed the structures. 3,289 trials, many with annealing, varied the grains' slide and the boundary's number of atoms, in repeats of up to 2 coincidence cells. Most ran on Tersoff's and Kumagai's potentials for silicon, scaled to this lattice, and the learned potential PET-MAD ranked the best. The first two searches, which were independent, ended on the same energy. r²SCAN relaxed 2 candidates, and this is the lowest that ended soundly, or the simplest within 0.003 J/m² plus 0.7% of it. The cut is the weakest that the potential found among 96 flat and wavy ones, with the two weakest compared in r²SCAN.", "lab_check": "Our energies of semiconductors' boundaries have no lab check, as we found no usable measurement in Si or Ge.", "our_tests": "These are of samples from all our crystals. Of 62 boundaries searched again, about three times as long and from other seeds, 4 fell by 3 to 5% in energy and no other by over 1%. In 30, grains 1.7 times as thick changed the energy by 1.3% on average (at most 6.5%), and the excess volume by 0.03 Å (10% of its mean). Relaxing 13 again, with no symmetry and the program's own tolerances and test for saddles, left 12 within 0.5%, while one grain of the other transformed. On six, VASP's r²SCAN was within 3% of our DFT code's in the work of separation, and in the energy within 4%, or 0.003 J/m² for a twin of 0.02.", "doubts": ["Its work of separation is an upper bound, as a larger repeat or a further search may find a weaker cut.", "Some of these results are doubtful; see the notes after them."], "geometry": {"relation": "The upper grain is the lower one turned by 180° about the boundary's normal.", "disorientation_deg": 60.8, "lower_grain's_directions": {"x": "[1-10]", "y": "[55-6]"}, "r²SCAN_lattice_constants_A": [5.677, 5.677, 5.677], "in_series": ["symmetric tilt about [1-10], at 80.6° (the tilt angle, which is 0° on (001))"]}, "boundary_energy_J_m2": {"r²SCAN": 0.34, "HSE06": 0.319, "PBEsol": 0.285}, "work_of_separation_J_m2": {"r²SCAN": 1.99, "HSE06": 1.97, "PBEsol": 1.8}, "agreement": "The methods agree on the sign of the boundary's energy, and span 16% of r²SCAN's value. The methods agree on the sign of the work of separation, and span 10% of r²SCAN's value.", "r²SCAN_plain_faces": {"about": "r²SCAN relaxed the perfect crystal's slab, 14 Å thick or more and in its smallest repeat, at the flat cut on this plane that the potential found weakest. Where the grains' planes differ, it's the mean of their two slabs. The work to those faces is the work of that cleaving less the boundary's energy.", "work_of_cleaving_the_perfect_crystal_J_m2": 2.37, "work_of_separation_to_those_faces_J_m2": 2.03}, "r²SCAN_form": {"about": "A bond joins atoms within 3.07 Å. An atom is disturbed if its nearest shells, of twelve or more atoms, lie, as a root mean square, over a tenth of the shortest bond from their places in either grain. A hole's radius is the distance from its middle to the nearest nucleus. Counts are for one boundary.", "excess_volume_A3_per_A2": 0.32, "repeat_in_coincidence_cells": 2, "repeat's_area_A2": 105.7, "the_boundary's_plane_is": "no mirror or glide plane", "disturbed_atoms_per_nm2": 38.8, "net_bonds_missing_per_nm2": 0.0, "bonds_cut_in_separation_per_nm2": 9.5, "shortest_distances_A": {"bicrystal": {"Ge–Ge": 2.4}, "bulk": {"Ge–Ge": 2.46}}, "roomiest_hole's_radius_A": {"bicrystal": 2.98, "bulk": 2.46}}, "r²SCAN_sites": {"about": "The 12 most disturbed of the boundary's unlike sites, and then the bulk's.", "columns": ["element", "height_over_the_boundary_A", "in_each_repeat", "bonds", "shortest_bond_A", "mean_bond_A", "voronoi_volume_A3", "bader_charge_e"], "rows": [["Ge", -0.55, 1, 4, 2.44, 2.45, 24.6, -0.02], ["Ge", -0.55, 1, 4, 2.43, 2.45, 24.6, -0.02], ["Ge", 0.46, 1, 4, 2.4, 2.45, 22.2, -0.01], ["Ge", 0.45, 1, 4, 2.46, 2.48, 23.1, 0.0], ["Ge", 1.44, 1, 4, 2.44, 2.49, 24.3, 0.0], ["Ge", 1.45, 1, 4, 2.44, 2.5, 24.5, 0.0], ["Ge", -2.1, 1, 4, 2.41, 2.46, 22.9, -0.03], ["Ge", -2.11, 1, 4, 2.42, 2.47, 23.0, -0.03], ["Ge", -0.94, 1, 4, 2.46, 2.48, 24.8, 0.06], ["Ge", -1.0, 1, 4, 2.4, 2.43, 22.2, 0.0], ["Ge", 0.08, 1, 4, 2.46, 2.48, 24.8, -0.01], ["Ge", 0.07, 1, 4, 2.47, 2.49, 24.8, -0.01], ["Ge", "bulk", null, 4, 2.46, 2.46, 22.9, 0.0]]}, "band_edges_eV": {"about": "The bicrystal's levels are of its sampled k-points alone, which can miss their extremes by tenths of an eV, and a level within about 0.05 eV of an edge can't be told from it. The grains' edges are the perfect crystal's, aligned by the potentials at the atoms in their middles, and where the grains differ, the edge nearer to midgap is taken, and their offset alone narrows the cell's gap. A level beyond its edge, or a gap wider than the crystal's, comes from that sampling or the thin grains, and means only that no level was found in the gap there.", "r²SCAN": {"gap": 0.46, "the_perfect_crystal's_gap": 0.35, "highest_filled_level_over_the_valence_edge": -0.22, "lowest_empty_level_over_the_conduction_edge": -0.11}, "HSE06": {"gap": 0.77, "the_perfect_crystal's_gap": 0.71, "highest_filled_level_over_the_valence_edge": -0.21, "lowest_empty_level_over_the_conduction_edge": -0.15}}, "r²SCAN_other_forms": [{"repeat_in_coincidence_cells": 2, "boundary_energy_J_m2": 0.376, "excess_volume_A3_per_A2": 0.42}], "r²SCAN_structure": {"about": "The relaxed bicrystal, in Cartesian Å. One boundary lies at z = 15.90, and the other at about 0.", "cell": [[8.028, 0.0, 0.0], [-2.007, 13.161, 0.0], [0.0, 0.0, 31.795]], "atoms": ["Ge 6.04 12.89 0.07", "Ge 1.98 12.84 0.08", "Ge -0.01 11.40 0.45", "Ge 4.02 11.52 0.46", "Ge 2.07 4.52 1.05", "Ge 5.95 4.50 1.06", "Ge 5.30 6.89 1.44", "Ge 2.72 6.90 1.45", "Ge 0.01 1.20 2.09", "Ge 0.00 3.68 2.12", "Ge 4.00 1.09 2.13", "Ge 4.00 3.51 2.16", "Ge 4.03 11.12 2.89", "Ge -0.02 11.09 2.90", "Ge 6.04 0.37 3.28", "Ge 1.99 0.34 3.30", "Ge 5.97 7.65 3.67", "Ge 2.07 7.67 3.70", "Ge 2.02 10.13 3.90", "Ge 6.01 10.10 3.91", "Ge 0.00 4.27 4.53", "Ge 4.01 4.28 4.54", "Ge -0.01 6.73 4.67", "Ge 4.03 6.74 4.86", "Ge 6.02 0.98 5.62", "Ge 2.00 0.96 5.63", "Ge 2.01 3.40 5.67", "Ge 6.02 3.42 5.68", "Ge 6.02 10.72 6.33", "Ge 2.01 10.72 6.33", "Ge 2.01 13.16 6.64", "Ge 8.02 0.00 6.65", "Ge -0.03 7.37 7.08", "Ge 4.04 7.37 7.20", "Ge 0.00 9.81 7.43", "Ge 4.02 9.82 7.46", "Ge 2.00 4.02 8.04", "Ge 6.02 4.02 8.05", "Ge 1.98 6.48 8.13", "Ge 6.04 6.47 8.28", "Ge 4.01 0.61 9.01", "Ge 0.00 0.61 9.02", "Ge 4.01 3.06 9.10", "Ge 0.00 3.06 9.10", "Ge 0.00 10.41 9.86", "Ge 4.01 10.44 9.89", "Ge 0.00 12.86 10.11", "Ge 4.02 12.90 10.14", "Ge 1.99 7.09 10.46", "Ge 6.02 7.08 10.67", "Ge 6.02 9.52 11.00", "Ge 2.01 9.52 11.00", "Ge 0.01 3.68 11.46", "Ge 4.00 3.66 11.46", "Ge 3.94 6.11 11.55", "Ge 0.06 6.13 11.58", "Ge 1.99 0.29 12.51", "Ge 6.04 0.36 12.54", "Ge 1.99 2.76 12.57", "Ge 6.03 2.85 12.62", "Ge 2.02 10.17 13.45", "Ge 6.02 10.00 13.46", "Ge 2.02 12.63 13.64", "Ge 6.01 12.51 13.66", "Ge 3.29 6.76 13.79", "Ge 0.73 6.77 13.80", "Ge 3.96 9.03 14.47", "Ge 0.07 9.04 14.48", "Ge 2.00 3.54 14.90", "Ge 6.03 3.78 14.95", "Ge 3.91 5.00 15.35", "Ge 0.11 5.01 15.35", "Ge -0.02 0.27 15.97", "Ge 4.04 0.32 15.98", "Ge 6.04 1.76 16.35", "Ge 2.00 1.64 16.36", "Ge 3.95 8.64 16.95", "Ge 0.07 8.66 16.95", "Ge 0.72 6.27 17.34", "Ge 3.30 6.26 17.35", "Ge 6.01 11.96 17.98", "Ge 6.02 9.48 18.01", "Ge 2.02 12.07 18.03", "Ge 2.02 9.65 18.06", "Ge 1.99 2.04 18.79", "Ge 6.04 2.07 18.79", "Ge -0.02 12.79 19.18", "Ge 4.03 12.82 19.19", "Ge 0.05 5.51 19.57", "Ge 3.95 5.50 19.60", "Ge 4.00 3.03 19.80", "Ge 0.01 3.06 19.81", "Ge 6.02 8.89 20.42", "Ge 2.01 8.88 20.44", "Ge 6.03 6.43 20.57", "Ge 1.99 6.42 20.75", "Ge 0.00 12.18 21.52", "Ge 4.02 12.20 21.52", "Ge 4.01 9.76 21.57", "Ge 0.00 9.74 21.57", "Ge 0.01 2.44 22.23", "Ge 4.01 2.45 22.23", "Ge 4.01 0.00 22.54", "Ge -2.00 13.16 22.54", "Ge 6.05 5.79 22.97", "Ge 1.98 5.79 23.10", "Ge 6.03 3.35 23.33", "Ge 2.00 3.34 23.36", "Ge 4.02 9.14 23.94", "Ge 0.00 9.14 23.95", "Ge 4.04 6.68 24.03", "Ge -0.02 6.70 24.18", "Ge 2.01 12.55 24.91", "Ge 6.02 12.56 24.91", "Ge 2.01 10.10 25.00", "Ge 6.02 10.10 25.00", "Ge 6.02 2.75 25.76", "Ge 2.01 2.72 25.78", "Ge 6.02 0.30 26.01", "Ge 2.00 0.27 26.04", "Ge 4.03 6.07 26.36", "Ge 0.00 6.08 26.57", "Ge 0.00 3.64 26.89", "Ge 4.01 3.64 26.90", "Ge 6.01 9.48 27.36", "Ge 2.02 9.50 27.36", "Ge 2.08 7.05 27.45", "Ge 5.96 7.03 27.47", "Ge 4.03 12.87 28.40", "Ge -0.02 12.80 28.43", "Ge 4.03 10.40 28.47", "Ge -0.01 10.31 28.52", "Ge 4.01 2.99 29.35", "Ge 0.00 3.16 29.36", "Ge 4.01 0.53 29.53", "Ge 0.01 0.65 29.55", "Ge 2.73 6.40 29.69", "Ge 5.29 6.39 29.70", "Ge 2.06 4.14 30.37", "Ge 5.95 4.12 30.37", "Ge 4.02 9.62 30.80", "Ge -0.01 9.38 30.85", "Ge 5.91 8.15 31.25", "Ge 2.11 8.16 31.25"]}, "notes_on_the_results": {"doubts": ["The grains are distorted even in their middles (an atom's neighbours lie up to 0.14 Å from their places), so the two boundaries interact. ", "Its other forms may differ from it only in their grains' thickness."]}, "run_times": ["search for the boundary's low forms, on Tersoff's potential for silicon (in LAMMPS) and the learned potential PET-MAD, 2 runs: 710 to 941 s each on 16 vCPUs (AMD EPYC, Intel Xeon).", "search for the boundary's low forms, on Kumagai's potential for silicon (in LAMMPS) and the learned potential PET-MAD, 2 runs: 799 to 988 s each on 16 vCPUs (AMD EPYC, Intel Xeon).", "r²SCAN relaxation of the bulk, in our DFT code (2 atoms): 6 s on 16 vCPUs (AMD EPYC).", "r²SCAN relaxation of one form of the boundary, with single points of it and of the perfect crystal, in our DFT code, 2 runs (144 atoms): 436 to 475 s each on 16 vCPUs (Intel Xeon).", "r²SCAN single points of the bicrystal and the perfect crystal, in our DFT code (144 atoms): 305 s on 16 vCPUs (AMD EPYC 9R45).", "search for the weakest cut, on the learned potential PET-MAD (144 atoms): 153 s on 16 vCPUs (AMD EPYC).", "r²SCAN relaxation and single point of the cleaved cell, in our DFT code, 2 runs (144 atoms): 1,053 to 1,308 s each on 16 vCPUs (AMD EPYC 9755, Intel Xeon).", "HSE06 relaxation of the bulk, in our DFT code (2 atoms): 26 s on 16 vCPUs (AMD EPYC).", "HSE06 single points of the bicrystal and the perfect crystal, in our DFT code (144 atoms): 57 s on one H100.", "HSE06 single point of the cleaved cell, in our DFT code (144 atoms): 46 s on one H100.", "PBEsol relaxation of the bulk, in our DFT code (2 atoms): 5 s on 16 vCPUs (AMD EPYC).", "PBEsol single points of the bicrystal and the perfect crystal, in our DFT code (144 atoms): 19 s on one H100.", "PBEsol single point of the cleaved cell, in our DFT code (144 atoms): 17 s on one H100.", "r²SCAN single points of the bicrystal and the perfect crystal, in our DFT code (144 atoms): 23 s on one H100.", "search for the perfect crystal's weakest flat cut, on the learned potential PET-MAD (34 atoms): 23 s on 8 vCPUs (AMD EPYC).", "r²SCAN relaxation and single point of the cleaved cell, in our DFT code (34 atoms): 889 s on 8 vCPUs (Intel Xeon)."]}